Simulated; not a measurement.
{"formula": "TiMn2Rh3", "space_group": "Cmmm", "property": "orbital make-up of the electronic states", "method": {"name": "r²SCAN, with Löwdin's projections of the states", "program": "our DFT code", "known_error": "In our tests on 61 crystals, our DFT code and VASP agreed within 0.05 eV on a centre and 1 point on a share nine times in ten, but another choice of orbitals often changes a share by 10 to 60% of itself, and typically moves a centre by 0.1 eV, or by 0.3 for an early metal's d and 0.7 for a metal's p."}, "notes": ["Our DFT code projects the states on free atoms' orbitals, made orthogonal by Löwdin's method, and our own script averages over energy, so counts and shares are approximate.", "A shell's centre is the mean energy of the middle 80% of its filled states, over all its element's atoms, and its marks are the means around their 10% and 90% points. Its count includes its share of the bonds, so a formally empty shell has one too.", "Energies are from the Fermi level, and states are counted down to −12 eV, or −17 for Ti 3d. A shell may have gaps between its marks, so its centre is a mean and needn't be a level. Weight in a distant band can pull a mark far out, and the centre too.", "Densities of states are of both spins, and are converged to about 5%, except beside narrow peaks and in dips. Those at the Fermi level are averaged over about 0.1 eV, so beside a steep edge they take in its tail.", "The rest of the states lies in shells that aren't named, such as most elements' outer s, or in no orbital, as between the atoms. Most metals' empty p shells aren't projected on, so their neighbours' counts and shares take in part of that weight.", "The remaining notes are on the crystal's structure and ground state.", "r²SCAN can give a metal moments that are too large, or that the real one lacks, and can choose the wrong order.", "r²SCAN's large moments on Mn made several metals' volumes over 5% too large in our tests."], "values": {"filled_shells": {"Ti 3d": {"electrons_per_atom": 2.7, "centre_eV": -2.81, "lower_mark_eV": -4.7, "upper_mark_eV": -0.8}, "Mn 3d": {"electrons_per_atom": 5.5, "centre_eV": -2.75, "lower_mark_eV": -4.6, "upper_mark_eV": -1.0}, "Rh 4d": {"electrons_per_atom": 8.4, "centre_eV": -2.86, "lower_mark_eV": -4.7, "upper_mark_eV": -1.1}}, "states_at_the_fermi_level_per_eV_per_atom": 0.23, "mean_states_per_eV_per_atom_in_ranges_from_the_fermi_level": {"−1.5 to 0 eV": 0.89, "−0.3 to 0 eV": 0.3, "0 to 0.3 eV": 0.23, "0 to 1.5 eV": 0.69}, "shares_at_the_fermi_level_percent": {"Rh 4d": 29, "Ti 3d": 19, "Mn 3d": 17, "the rest": 35}, "states_at_the_fermi_level_per_eV_per_atom_of_its_element": {"Ti 3d": 0.26, "Mn 3d": 0.12, "Rh 4d": 0.13}}, "structure": {"cell": {"a": 4.328, "b": 12.947, "c": 6.114}, "sites": [["Ti", "4i", 0, 0.3374, 0], ["Mn", "2a", 0, 0, 0], ["Mn", "2d", 0, 0, 0.5], ["Mn", "4j", 0, 0.3332, 0.5], ["Rh", "4l", 0, 0.5, 0.2478], ["Rh", "8n", 0, 0.169, 0.2426]], "relaxed_in": "r²SCAN", "starting_structure": "a guess, made by putting other elements into another crystal's structure, and relaxing or resizing it with learned potentials"}, "ground_state": {"method": "r²SCAN", "program": "our DFT code", "energy_above_hull_meV_per_atom": 0, "magnetic_order": "ferromagnetic"}, "notes_on_the_results": {"notes": ["Within 1.5 eV of the Fermi level the density of states, per eV and atom and averaged over about 0.1 eV, is highest (1.59) at the lower end of that range. Within 1.5 eV of the Fermi level it is lowest (0.21) at +0.45 eV."]}, "run_times": {"this_property": ["Our DFT code, r²SCAN single point with density of states (12 atoms, 486 k-points, 2,816-point k-mesh for the density of states, spin-polarised): 2.1 min on 16 vCPUs (Intel Xeon)."]}}